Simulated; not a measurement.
{"material": "P4/nmm LaSF(001) on Pa-3 RuS₂(100)", "family": "junctions of semiconductors and insulators", "design": {"substrate": "RuS2", "film": "LaSF", "fit": 1}, "method": "One abrupt interface between two stoichiometric slabs in vacuum, at 0 K, with the film strained to the substrate. Indices are on the axes of each space group's standard setting. Each crystal was relaxed beforehand in r²SCAN+rVV10 in VASP. The learned potential PET-MAD ranked its faces and endings, and with D3 chose the arrangement, and but for magnetic metals and some other magnets set the film's thinning and inner displacements and each slab's far face, which DFT holds as they are. r²SCAN+rVV10 in our DFT code (PAW, 480 eV, dipole correction) relaxed up to 6 Å on each side of the interface, and the same atoms of each slab alone, for up to three pairs of endings. The values are those of the pair with the highest work of separation less the cost of its two cuts, which is the potential's less what the bare slabs gain in DFT. Band edges are those of the unstrained bulk crystals in HSE06, plus any spin–orbit shift from r²SCAN in VASP, lined up by the atoms' potentials in each slab's middle, and followed to the interface along any field there.", "check_against_measurements": {"summary": "The valence offsets were compared with published measurements on 103 pairs, whatever face was measured, and the conduction offsets on 40, many of them derived from measured gaps. They were 0.91 and 0.93 eV off (root mean square). Half of the valence offsets were within 0.38 eV, but 19 missed by over 1 eV, and the worst by 3.9 eV. Sorted afterwards, those with a face that is said to be made neutral by a partly filled plane, or with a warning of a field, did no better than predicting no change, and those with a gap of over 6 eV were about 1.2 eV off. The work and the dipole are unchecked. About a fifth of the library was added after this comparison: most of its magnets, ordered alloys and semimetals, every crystal of over 24 atoms, and those with Pr, Nd or a noble gas.", "properties": {"valence offset": {"bar": "missed, with a mean error in a change of 0.92 eV, against a bar of 0.35 and 1.76 for predicting no change", "least_change_taken_as_resolved": "0.95 eV"}, "conduction offset": {"bar": "missed, with a mean error in a change of 0.70 eV, against a bar of 0.35 and 1.42 for predicting no change", "least_change_taken_as_resolved": "0.95 eV"}}}, "warnings": ["Nothing tests how far the two crystals would react in time, or whether this interface could be grown. Other faces, endings or oxygen contents can give very different values."], "substrate": {"formula": "RuS2", "space_group": "Pa-3", "lattice_lengths_A": [5.618, 5.618, 5.618], "face": "(100)", "cells_in_the_ending": 1, "outer_planes_before_relaxing": "S₂, Ru₂ at 0.6 Å, S₂ at 1.3 Å, S₂ at 2.8 Å", "on_the_relaxed_bare_face": "each element's outermost atom lies at a depth of 0.0 Å for S and 0.7 Å for Ru", "hse06_gap_eV": 1.75, "r2scan_rvv10_gap_without_spin_orbit_coupling_eV": 0.89, "spin_orbit_coupling_included": true, "bare_ionisation_energy_eV": 6.11, "bare_electron_affinity_eV": 4.36}, "film": {"formula": "LaSF", "space_group": "P4/nmm", "lattice_lengths_A": [4.039, 4.039, 6.932], "face": "(001)", "cells_in_the_ending": 1, "outer_planes_before_relaxing": "S, La at 0.8 Å, F₂ at 2.4 Å", "on_the_relaxed_bare_face": "each element's outermost atom lies at a depth of 0.0 Å for S, 0.9 Å for La and 2.6 Å for F", "note": "The lattice lengths are the unstrained crystal's, and the bare levels the strained film's.", "hse06_gap_eV": 2.35, "r2scan_rvv10_gap_without_spin_orbit_coupling_eV": 1.82, "spin_orbit_coupling_included": true, "bare_ionisation_energy_eV": 7.05, "bare_electron_affinity_eV": 4.69}, "fit": "2 cells of LaSF(001) on 1 of RuS₂(100), with [1-10] along [010], in 31.6 Å² and 84 atoms; the film is strained by −1.6% and −1.6% in the plane and +1.8% along its normal", "values": {"valence_offset_eV": -1.35, "conduction_offset_eV": -0.75, "work_of_separation_J_per_m2": 1.58, "shortest_distance_across_A": 2.56, "interface_dipole_eV": -0.42, "alignment": "staggered (type II), with the lower conduction edge in LaSF and the higher valence edge in RuS₂"}, "standard_errors": {}, "definitions": {"valence_offset_eV": "The film's valence edge less the substrate's.", "conduction_offset_eV": "The film's conduction edge less the substrate's.", "work_of_separation_J_per_m2": "The energy to part the interface into two relaxed slabs, with the film still strained.", "shortest_distance_across_A": "The shortest distance between an atom of the substrate and one of the film.", "interface_dipole_eV": "How far joining raises the film's levels against the substrate's, from where a common vacuum level puts them."}, "search": ["the learned potential PET-MAD, with D3's dispersion, relaxed 32 placings, and has a work of separation of 1.52 J/m² for this one", "RuS₂ ends, before relaxing and in one cell of its face, in S₂, Ru₂ at 0.6 Å, S₂ at 1.3 Å, S₂ at 2.8 Å", "LaSF ends, before relaxing and in one cell of its face, in S, La at 0.8 Å, F₂ at 2.4 Å"], "other_endings": [], "bonding": "shortest distance across 2.56 Å (S–Ru, the film's atom first); contacts within 1.17 times their covalent radii and 0.7 Å of both atoms' shortest: S–Ru 6.3 per nm² at 2.56 Å, La–S 6.3 per nm² at 2.94 Å", "structure": {"cell_A": [[5.618, 0.0, 0.0], [0.0, 5.618, 0.0], [0.0, 0.0, 56.0]], "symbols": "S S Ru Ru S S S S Ru Ru S S S S Ru Ru S S S S Ru Ru S S S S Ru Ru S S S S Ru Ru S S S S Ru Ru S S S S Ru Ru S S S La F F La S S La F F La S S La F F La S S La F F La S S La F F La S S La F F La S", "substrate_atoms": 48, "positions_from_the_learned_potential_A": [[3.44, 3.38, 7.0], [4.99, 0.56, 6.99], [5.59, 2.7, 7.7], [2.85, 5.5, 7.7], [2.18, 2.1, 8.2], [0.63, 4.91, 8.2], [3.43, 4.97, 9.77], [5.0, 2.16, 9.77], [5.61, 5.61, 10.41], [2.82, 2.8, 10.41], [2.17, 0.63, 11.05], [0.64, 3.44, 11.05], [3.44, 3.44, 12.59], [4.99, 0.63, 12.59], [0.0, 2.81, 13.22], [2.81, 0.0, 13.22], [2.18, 2.18, 13.85], [0.63, 4.99, 13.85], [3.44, 4.99, 15.4], [4.99, 2.18, 15.4], [0.0, 0.0, 16.03], [2.81, 2.81, 16.03], [2.18, 0.63, 16.66], [0.63, 3.44, 16.66], [3.44, 3.44, 18.21], [4.99, 0.63, 18.21], [0.0, 2.81, 18.84], [2.81, 0.0, 18.84], [2.18, 2.18, 19.47], [0.63, 4.99, 19.47], [3.44, 4.99, 21.02], [4.99, 2.18, 21.02], [0.0, 0.0, 21.65], [2.81, 2.81, 21.65], [2.18, 0.63, 22.28], [0.63, 3.44, 22.28], [3.44, 3.44, 23.83], [4.98, 0.63, 23.82], [0.0, 2.81, 24.45], [2.8, 0.0, 24.45], [2.18, 2.18, 25.09], [0.62, 4.99, 25.09], [3.46, 4.97, 26.66], [4.96, 2.16, 26.66], [0.04, 5.58, 27.23], [2.77, 2.77, 27.23], [2.19, 0.63, 27.8], [0.61, 3.44, 27.8], [2.8, 0.46, 49.01], [5.61, 0.46, 48.08], [4.21, 1.86, 46.43], [4.21, 4.67, 46.43], [2.8, 0.46, 44.8], [5.61, 0.46, 43.95], [2.8, 0.46, 41.84], [5.61, 0.46, 40.98], [4.2, 1.86, 39.36], [4.2, 4.67, 39.36], [2.8, 0.46, 37.74], [5.61, 0.46, 36.89], [2.8, 0.46, 34.78], [5.6, 0.46, 33.95], [4.21, 1.86, 32.29], [4.21, 4.67, 32.29], [2.79, 0.47, 30.69], [5.49, 0.47, 29.69], [5.61, 3.27, 49.01], [2.8, 3.27, 48.08], [1.4, 4.67, 46.43], [1.4, 1.86, 46.43], [5.61, 3.27, 44.8], [2.8, 3.27, 43.95], [5.61, 3.27, 41.84], [2.8, 3.27, 40.98], [1.39, 4.67, 39.36], [1.39, 1.86, 39.36], [5.61, 3.27, 37.74], [2.8, 3.27, 36.89], [5.61, 3.27, 34.78], [2.8, 3.27, 33.95], [1.4, 4.67, 32.27], [1.4, 1.86, 32.27], [0.01, 3.27, 30.69], [2.94, 3.28, 29.69]], "relaxed_positions_A": [[3.44, 3.38, 7.0], [4.99, 0.56, 6.99], [5.59, 2.7, 7.7], [2.85, 5.5, 7.7], [2.18, 2.1, 8.2], [0.63, 4.91, 8.2], [3.43, 4.97, 9.77], [5.0, 2.16, 9.77], [5.61, 5.61, 10.41], [2.82, 2.8, 10.41], [2.17, 0.63, 11.05], [0.64, 3.44, 11.05], [3.44, 3.44, 12.59], [4.99, 0.63, 12.59], [0.0, 2.81, 13.22], [2.81, 0.0, 13.22], [2.18, 2.18, 13.85], [0.63, 4.99, 13.85], [3.44, 4.99, 15.4], [4.99, 2.18, 15.4], [0.0, 0.0, 16.03], [2.81, 2.81, 16.03], [2.18, 0.63, 16.66], [0.63, 3.44, 16.66], [3.44, 3.44, 18.21], [4.99, 0.63, 18.21], [0.0, 2.81, 18.84], [2.81, 0.0, 18.84], [2.18, 2.18, 19.47], [0.63, 4.99, 19.47], [3.44, 4.99, 21.02], [4.99, 2.18, 21.02], [0.0, 0.0, 21.65], [2.81, 2.81, 21.65], [2.18, 0.63, 22.28], [0.63, 3.44, 22.28], [3.44, 3.44, 23.82], [4.98, 0.63, 23.82], [-0.0, 2.8, 24.45], [2.81, -0.01, 24.45], [2.18, 2.17, 25.09], [0.62, 4.98, 25.09], [3.46, 4.95, 26.64], [4.96, 2.14, 26.64], [0.04, 5.56, 27.23], [2.77, 2.75, 27.23], [2.2, 0.6, 27.8], [0.61, 3.41, 27.8], [2.81, 0.47, 49.0], [5.62, 0.47, 48.07], [4.22, 1.87, 46.43], [4.21, 4.68, 46.43], [2.81, 0.47, 44.8], [5.62, 0.47, 43.94], [2.81, 0.47, 41.83], [5.61, 0.47, 40.98], [4.21, 1.87, 39.36], [4.21, 4.68, 39.36], [2.81, 0.47, 37.74], [5.62, 0.47, 36.88], [2.81, 0.47, 34.77], [5.61, 0.47, 33.92], [4.22, 1.87, 32.31], [4.21, 4.68, 32.31], [2.79, 0.48, 30.68], [5.49, 0.49, 29.72], [5.62, 3.28, 49.0], [2.81, 3.28, 48.07], [1.41, 4.68, 46.43], [1.4, 1.87, 46.43], [5.62, 3.28, 44.8], [2.81, 3.28, 43.94], [5.62, 3.28, 41.83], [2.81, 3.28, 40.98], [1.4, 4.68, 39.36], [1.4, 1.87, 39.36], [5.61, 3.28, 37.74], [2.81, 3.28, 36.88], [5.62, 3.28, 34.77], [2.81, 3.28, 33.92], [1.41, 4.68, 32.28], [1.4, 1.88, 32.28], [0.01, 3.29, 30.68], [2.93, 3.3, 29.72]], "largest_force_eV_per_A": 0.028}, "run_times": ["structure search with the learned potential PET-MAD and D3 (84 atoms): 147 s on 16 vCPUs (AMD EPYC).", "r²SCAN+rVV10 potentials and edges of a bulk crystal in our DFT code, 2 runs (6 to 12 atoms): 5 to 9 s each on 16 vCPUs (AMD EPYC, Intel Xeon).", "HSE06 band edges of a bulk crystal in our DFT code, 2 runs (6 to 12 atoms): 9 to 19 s each on 16 vCPUs (AMD EPYC, Intel Xeon).", "r²SCAN+rVV10 relaxation of a slab in our DFT code, 3 runs (36 to 84 atoms): 56 to 374 s each on 16 vCPUs (AMD EPYC, Intel Xeon).", "r²SCAN+rVV10 single point of a slab in our DFT code, 3 runs (36 to 84 atoms): 18 to 74 s each on 16 vCPUs (Intel Xeon)."]}